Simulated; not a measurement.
{"material": "amorphous Si₂₀Te₆₇.₂Se₁₂.₈", "family": "chalcogenide glasses", "design": {"Ge": 0, "As": 0, "Sb": 0, "Si": 20, "Ga": 0, "chalcogens": {"Te": 84, "Se": 16}}, "nominal_atomic_percent": {"Si": 20, "Te": 67.2, "Se": 12.8}, "method": "One small cell of this glass, which a learned potential quenched from the melt. r²SCAN-D3 in the DFT code relaxed the atoms without spin, in a cell whose volume the potential had set, and HSE06 was run on the result. A gap lies between a cell's highest filled and lowest empty levels at Γ. The gap without tail states leaves about four orbitals per hundred atoms out of each band. The formation energy is from the elements' crystals, with no correction. The quench is many orders of magnitude faster than any real melt's, and the glass has no hydrogen or pores, so a deposited film may be denser or lighter. This composition may crystallise or unmix when it is really melted. In tests r²SCAN-D3 lowered the potential's resting cells by 20 to 75 meV/atom, so the potential's structures are approximate.", "check_against_measurements": "None of these values has been checked against measurements.", "atoms_in_the_cell": {"Se": 10, "Si": 16, "Te": 53}, "shows_crystalline_order": false, "formation_energy_ev_per_atom": -0.009, "r2scan_gap_ev": 0.212, "r2scan_gap_without_tail_states_ev": 1.202, "hse06_gap_ev": 0.321, "hse06_gap_without_tail_states_ev": 1.593, "relaxation": {"converged": true, "steps": 13, "energy_change_ev": -2.52, "largest_force_left_ev_per_angstrom": 0.049}, "structure_from_the_learned_potential": {"cubic_cell_side_angstrom": 14.207, "positions_angstrom": {"Se": [[11.194, 12.827, 4.181], [9.085, 14.053, 1.192], [7.701, 9.513, 10.556], [10.457, 6.936, 12.645], [4.547, 5.542, 6.25], [3.564, 4.165, 0.379], [0.869, 4.686, 6.355], [2.282, 8.196, 6.639], [6.914, 11.307, 1.294], [1.613, 11.55, 9.596]], "Si": [[9.963, 12.35, 9.291], [7.086, 13.45, 2.156], [3.772, 14.135, 3.31], [2.541, 6.003, 7.251], [11.801, 4.865, 1.336], [4.052, 7.575, 5.308], [13.786, 4.417, 8.239], [10.619, 3.374, 3.899], [8.728, 11.487, 11.144], [9.136, 11.775, 0.981], [1.48, 11.763, 1.042], [9.048, 8.952, 8.786], [5.119, 13.991, 5.225], [0.952, 11.598, 11.786], [10.5, 4.872, 13.59], [13.414, 12.583, 3.738]], "Te": [[3.459, 0.948, 10.868], [11.351, 8.134, 9.492], [6.763, 8.019, 0.049], [0.2, 9.229, 12.272], [12.496, 12.223, 9.458], [5.415, 12.309, 8.772], [8.125, 2.996, 3.638], [2.369, 1.555, 8.409], [13.992, 2.125, 9.321], [10.736, 8.18, 0.746], [7.776, 3.058, 6.362], [9.38, 0.566, 8.916], [0.504, 13.836, 5.534], [11.743, 3.246, 12.056], [2.996, 6.425, 13.466], [8.172, 3.905, 13.831], [10.563, 10.663, 2.762], [6.509, 3.581, 9.51], [3.441, 7.39, 2.865], [10.264, 10.883, 13.098], [2.764, 5.666, 9.733], [12.168, 8.096, 6.853], [7.029, 13.219, 11.865], [1.872, 1.473, 3.925], [8.266, 5.51, 10.386], [0.097, 3.536, 13.11], [8.062, 6.864, 7.733], [0.378, 9.493, 0.859], [2.88, 12.303, 13.249], [11.052, 5.855, 3.521], [7.452, 13.25, 4.672], [11.58, 2.305, 5.97], [0.064, 6.238, 9.933], [13.29, 13.298, 11.942], [5.217, 1.838, 6.662], [11.934, 2.425, 1.971], [4.976, 3.064, 11.779], [13.839, 13.458, 1.373], [11.338, 4.529, 7.563], [8.999, 0.968, 11.629], [3.104, 11.698, 3.002], [14.052, 10.111, 3.997], [3.104, 4.609, 2.859], [5.889, 9.314, 5.365], [3.873, 10.383, 9.986], [3.934, 12.122, 6.442], [5.217, 0.803, 1.437], [5.42, 6.875, 12.166], [7.361, 5.776, 1.513], [13.973, 5.801, 0.471], [7.926, 7.545, 4.887], [9.222, 10.985, 7.291], [13.42, 10.548, 6.732]]}}, "structure_relaxed_by_dft": {"cubic_cell_side_angstrom": 14.207, "positions_angstrom": {"Se": [[11.156, 12.84, 4.034], [8.964, 14.062, 1.266], [8.025, 9.519, 10.667], [10.194, 7.121, 13.006], [4.769, 5.647, 6.235], [3.562, 4.303, 0.519], [1.067, 4.433, 6.31], [2.192, 8.02, 6.547], [6.856, 11.282, 1.106], [2.116, 10.627, 9.689]], "Si": [[10.067, 12.518, 9.406], [6.955, 13.366, 2.111], [3.691, 14.015, 3.27], [2.675, 5.871, 7.167], [11.808, 4.687, 1.266], [4.172, 7.709, 5.429], [13.85, 4.449, 8.123], [10.465, 3.564, 3.853], [8.868, 11.591, 11.251], [9.091, 11.793, 0.912], [1.63, 11.511, 1.078], [9.309, 9.085, 8.788], [4.966, 13.95, 5.239], [1.263, 11.188, 11.755], [10.281, 4.966, 13.724], [13.303, 12.414, 3.54]], "Te": [[3.066, 0.959, 11.155], [11.649, 8.283, 9.485], [6.569, 8.053, 14.044], [0.097, 9.086, 12.581], [12.622, 12.381, 9.276], [5.43, 12.816, 8.907], [7.949, 3.202, 3.665], [1.988, 1.248, 8.652], [13.611, 2.081, 8.993], [11.155, 8.46, 0.826], [7.766, 2.464, 6.38], [9.318, 0.739, 9.18], [0.267, 13.947, 5.203], [11.065, 3.66, 11.681], [2.807, 6.282, 13.241], [8.025, 4.011, 0.199], [10.298, 10.592, 2.807], [6.433, 3.498, 9.462], [3.982, 7.582, 2.928], [10.54, 11.292, 13.109], [2.934, 5.4, 9.607], [12.446, 8.375, 6.872], [6.984, 13.131, 11.85], [1.723, 1.347, 3.474], [8.309, 5.074, 10.547], [13.678, 3.066, 12.873], [8.154, 7.134, 7.655], [0.879, 9.094, 1.065], [3.102, 11.927, 13.298], [11.047, 5.983, 3.289], [7.255, 13.125, 4.614], [11.229, 2.658, 6.093], [0.289, 6.127, 9.886], [13.916, 13.199, 11.62], [5.032, 2.031, 6.312], [11.758, 2.318, 2.061], [5.008, 2.785, 11.847], [13.806, 12.994, 1.138], [11.436, 5.022, 7.557], [8.988, 0.949, 11.909], [3.189, 11.539, 3.059], [13.939, 9.953, 3.985], [2.807, 5.059, 2.822], [5.674, 9.706, 5.701], [4.664, 10.411, 10.015], [3.614, 12.462, 6.762], [5.13, 0.759, 1.441], [5.25, 6.8, 12.04], [6.982, 6.073, 1.728], [13.947, 5.334, 0.137], [7.936, 8.248, 5.144], [9.471, 11.161, 7.348], [13.926, 10.777, 6.651]]}}, "run_times": ["a learned potential's quench at 0.5 K/ps in LAMMPS, 4 melts to a run, 4 runs (399 to 400 atoms): 5,920 to 6,060 s each on 4 vCPUs (AMD EPYC).", "a learned potential's quench of 6 small cells in LAMMPS (79 atoms): 179 s on 4 vCPUs (AMD EPYC).", "r²SCAN-D3 relaxation, 6 runs (79 to 82 atoms): 231 to 786 s each on 16 vCPUs (Intel Xeon).", "r²SCAN-D3 single point, 6 runs (79 to 82 atoms): 24 to 56 s each on 16 vCPUs (AMD EPYC, Intel Xeon).", "HSE06 single point, 6 runs (79 to 82 atoms): 275 to 549 s each on 16 vCPUs (Intel Xeon)."]}